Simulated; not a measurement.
{"formula": "La3YPt4", "space_group": "P-1", "property": "Bader charges", "method": {"name": "r²SCAN, with Bader's analysis of the density", "program": "our DFT code", "known_error": "In our tests on over 100 crystals, our DFT code's and VASP's mean charges of an element differed by 0.01 e in the median, and by about 0.3 e at most, in perchlorates, where our DFT code's match a calculation with all the electrons."}, "notes": ["Sites are numbered by element in the order of the structure's list, and are given only where an element's atoms differ by 0.05 e or more.", "A Bader charge is not an oxidation state: in a salt it's usually smaller, and in an alloy it also counts how the atoms share the space.", "Our own script averages the atoms' charges, and gives any maximum of the density on a bond between two like atoms of a non-metal or metalloid to those atoms.", "Electrons between the atoms, as in an electride, count as an atom's unless the density has a maximum there.", "The values leave out spin–orbit coupling."], "values": {"mean_charges_e": {"La": 1.5, "Y": 1.76, "Pt": -1.57}, "charges_of_unlike_sites_e": {"Pt1": -1.63, "Pt2": -1.54, "Pt3": -1.56, "Pt4": -1.54}, "mean_basin_volumes_Å3": {"La": 21.4, "Y": 15.8, "Pt": 28.9}}, "structure": {"cell": {"a": 7.385, "b": 7.386, "c": 7.877, "alpha": 74.52, "beta": 74.54, "gamma": 75.44}, "sites": [["La", "2i", 0.2366, 0.4904, 0.3158], ["La", "2i", 0.2588, 0.013, 0.6839], ["La", "2i", 0.2621, 0.0123, 0.1796], ["Y", "2i", 0.2387, 0.4897, 0.8203], ["Pt", "2i", 0.031, 0.7768, 0.0408], ["Pt", "2i", 0.0395, 0.7818, 0.5527], ["Pt", "2i", 0.4635, 0.711, 0.958], ["Pt", "2i", 0.4677, 0.7109, 0.4535]], "relaxed_in": "r²SCAN", "starting_structure": "a guess, made by putting other elements into another crystal's structure, and relaxing or resizing it with learned potentials"}, "ground_state": {"method": "r²SCAN", "program": "our DFT code", "energy_above_hull_meV_per_atom": 11, "magnetic_order": "none"}, "run_times": {"this_property": ["Our DFT code, r²SCAN single point with Bader charges (16 atoms, 252 k-points): 48 s on 16 vCPUs (AMD EPYC)."]}}